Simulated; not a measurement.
{"formula": "Y2OSe2", "space_group": "Pnma", "property": "elastic stiffness", "method": {"name": "r²SCAN, from the stresses under strains of about 1% with the atoms relaxed, at 0 K", "program": "dft", "known_error": "In our tests of r²SCAN on semiconductors and insulators without moments, the bulk modulus was typically 6% from the measured one (167 crystals), and the shear modulus 4%, mostly too high (57)."}, "notes": ["The constants are the independent ones, in Voigt's notation, with x along a and y in the plane of a and b.", "The first three moduli are a polycrystal's, as Hill's means of Reuss's and Voigt's bounds, and they give the sound speeds and the Debye temperature. The hydrostatic bulk modulus is a single crystal's, in the limit of zero pressure. The minimum conductivity is Cahill's estimate of what vibrations alone would carry in the same solid fully disordered, at high temperature, and isn't the crystal's.", "An elastically stable crystal can still have unstable vibrations.", "The remaining notes are on the crystal's structure and ground state.", "The gap in r²SCAN is typically 20 to 30% too narrow, by our tests."], "structure": {"cell": {"a": 16.098, "b": 3.911, "c": 6.992}, "sites": [["Y", "4c", 0.0381, 0.25, 0.1963], ["Y", "4c", 0.1593, 0.25, 0.759], ["O", "4c", 0.0301, 0.25, 0.8729], ["Se", "4c", 0.318, 0.25, 0.5512], ["Se", "4c", 0.402, 0.25, 0.0108]], "relaxed_in": "r²SCAN", "starting_structure": "a guess, made by putting other elements into another crystal's structure, and relaxing or resizing it with learned potentials"}, "values": {"bulk_modulus_GPa": 73.7, "shear_modulus_GPa": 33.8, "young_modulus_GPa": 87.9, "poisson_ratio": 0.3, "elastically_stable": true, "elastic_constants_GPa": {"C11": 111, "C12": 37.5, "C13": 46.7, "C22": 151, "C23": 45.4, "C33": 149, "C44": 25.7, "C55": 32.4, "C66": 24.3}, "density_g_per_cm3": 5.31, "hydrostatic_bulk_modulus_GPa": 72.9, "bulk_modulus_bounds_GPa": [72.9, 74.5], "shear_modulus_bounds_GPa": [32.3, 35.3], "universal_anisotropy_index": 0.49, "bulk_over_shear_modulus": 2.18, "young_moduli_along_x_y_z_GPa": [92.7, 132, 123], "linear_compressibilities_along_x_y_z_per_TPa": [6.14, 4.02, 3.56], "longitudinal_sound_speed_km_per_s": 4.73, "transverse_sound_speed_km_per_s": 2.52, "mean_sound_speed_km_per_s": 2.82, "debye_temperature_K": 299, "minimum_lattice_thermal_conductivity_W_per_m_K": 0.69}, "ground_state": {"method": "r²SCAN", "program": "dft", "energy_above_hull_meV_per_atom": 13, "magnetic_order": "none"}, "notes_on_the_results": {"notes": ["The remaining notes are on the crystal's structure and ground state.", "An estimate puts this formula's other structure higher. It rests on a stored DFT result in the DFT code's r²SCAN+rVV10, shifted by a fit to the scale of the DFT code's r²SCAN. Only the shift depends on a structure that a learned potential relaxed."]}, "run_times": {"this_property": ["r²SCAN relaxation in a fixed cell for the elastic constants, 7 runs (20 atoms, 48 k-points): from 13 s (2 steps) to 38 s (5 steps) on 16 vCPUs (AMD EPYC), summing to 3.3 min."]}}